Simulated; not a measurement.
{"step": "AlH(CH3)* → Al(CH3)* + H*", "face": "CoAl(110)", "method": "r²SCAN+rVV10 single points in two plane-wave PAW programs, our DFT code and VASP 6.6.1 (at 600 eV, mostly on its GW or hard potentials, with real-space projectors and from a rough start in RPBE), on a saddle and the minima on its two sides, as rev-vdW-DF2 made them from a learned potential's path. They share the slab of 64 atoms, the k-mesh and the smearing. Both values are without spin, so that they can be compared. rev-vdW-DF2 found no moment at the saddle, though r²SCAN may have a lower, magnetic state. The minima needn't be the lowest states of the reactants and products, and a star marks what is adsorbed. This tests the programs, and says nothing of the functional's own error.", "bonded": {"before": "Al to 2 Al and 2 Co; H to 1 Co", "top": "Al to 2 Al and 2 Co; H to 1 Co", "after": "Al to 2 Al and 2 Co; H to 2 Co"}, "top_above_the_minimum_before_it_eV": {"our DFT code": 0.037, "VASP": 0.035, "difference": "0.002 eV, of values near zero"}, "top_above_the_minimum_after_it_eV": {"our DFT code": 0.13, "VASP": 0.129, "difference": "0.001 eV, 0.8% of their mean size"}, "run_times": ["r²SCAN+rVV10 single point on a slab in our DFT code, with a search for lower electronic states, 3 runs (70 atoms): 99 to 122 s each on 16 vCPUs (AMD EPYC)."]}